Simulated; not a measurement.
{"property": "local vibrational modes of a defect", "host": "monoclinic ZrO₂", "formula": "ZrO2", "defect": "Hf on a site of Zr paired with an interstitial H", "symbol": "Hf_Zr–H_i", "charge": "+1", "space_group_of_the_host": "P2_1/c", "series": ["Local modes of an interstitial H paired with another defect, in monoclinic ZrO₂", "Local modes of Hf_Zr–H_i in monoclinic ZrO₂, by charge", "Local modes of Hf_Zr–H_i(+1) across hosts"], "method": "Every value is calculated by DFT, and not measured, in the plane-wave PAW program VASP 6.6.1, and is in the meta-GGA r²SCAN unless it's under another method's name. The cell has 72 sites, on the lattice of r²SCAN in our DFT code, with one mean-value k-point, a cutoff of 500 eV and the PAW files H_GW, Hf_sv_GW, O_GW_new and Zr_sv_GW. Its charge has a uniform background, and its forces no correction for that. Each run began with a rough one in PBEsol, from neutral atoms, whose mismatch in charge can set off a BRMIX warning there. The form and spin that it starts from were the lowest at this charge in HSE06, in a search of many sites, shapes and spins in our DFT code, on an earlier build, in which this charge is stable for some Fermi levels. That leaves out states whose carrier spreads into the host's bands. Such a search misses a lower form in about 4% of cases. r²SCAN relaxed that start, and moved the light atom (H#1) by ±0.02 Å along three axes. The other force constants began as the perfect supercell's in r²SCAN, with guessed springs for new bonds. Those that a local mode needs were then calculated, by further moves along it, until at least 95% of it lay along calculated moves. That analysis is by our own code. To compare methods, the screened hybrid HSE06 and the GGAs PBEsol and RPBE were each set to relax the defect in that cell, and to move it there along the highest of those modes, up to three (only the highest of a degenerate set), allowing for a small change in their shape. All keep that one lattice. Each method's own would change its values. A stretch's anharmonic levels solve Schrödinger's equation on r²SCAN's curve along that mode alone. That leaves out its coupling to bends, rotation and the neighbours' own motion, which matters most for H between two atoms or in a strong hydrogen bond. There is no dispersion term, spin–orbit coupling, temperature or zero-point expansion of the lattice.", "lab_check": "For modes of H, r²SCAN passed a check against 43 measured lines, mostly stretches, in Si, Ge, III–V and II–VI compounds and oxides. Taking the anharmonic fundamental where one is given, it was 3.3% off on average and 12% at worst, and its changes between defects in one host were 15% off, with the right sign in all 61 that were over 3%. Ten of those stretches have only a harmonic value, which was 5% too high on average. With the same anharmonic shifts, HSE06 was about 4% off (mostly too high), PBEsol 6% (mostly too low) and RPBE 3%. Over both H and heavier atoms, 45 isotope shifts were 4.6% off. Most of the measured lines were read in abstracts, reviews and tables, and no mode in a gap of the host's bands was among them.", "known_error": "In 95 defects in oxides, nitrides and other crystals with wide gaps, a cell of about twice this size changed local modes by 0.5% on average and 2.6% at most, but for one that relaxed otherwise. A 2×2×2 k-mesh changed those of about 120 defects by 0.2% on average and 3% at most. Harder PAW files at 950 eV changed 115 defects' modes by 0.5% on average and 7% at most. Moving every atom changed three defects' by at most 0.2%. A mode near a band's edge can count as local in one cell and not in another, and one can be missed if it's weakly localised, above all in a gap, or if it lies mostly on a displaced neighbour. Under 1,000 cm⁻¹ HSE06's values, which come from its forces, are now and then rough. ", "definitions": "A local mode here lies outside the perfect crystal's phonon bands (over 1% above their top, or in a gap and 2.5% clear of them), and has at least 30% of its kinetic energy on the light atoms and their neighbours. The defect's other atoms may have modes of their own, which are given apart, and only where they were calculated and lie over 2% above the bands. The point group is that of the atoms within about 3 Å of the defect, to 0.05 Å. Modes that it makes degenerate are given as one, at their mean, since the cell's shape and its k-points can split them, and can lower the point group too. Wavenumbers are harmonic unless they're called anharmonic, and are for each element's commonest isotope. Whether a mode shows in infrared absorption or Raman scattering isn't calculated. A light atom's force constants and own wavenumbers are with every other atom held, along its three principal axes, and aren't lines of a spectrum. Its quartiles are those of the wavenumbers among which its kinetic energy along that axis is shared once all atoms move. Inside the host's bands these are rough, since they rest mostly on the perfect crystal's force constants, and are no sharp lines. A small v is a vacancy.", "structure_in_r²SCAN": {"shape": "One H lies between the sites, with 1 O at 0.98 Å. One Hf lies on a 7-fold site of Zr, with 7 O at 2.08 to 2.18 Å and 1 H at 2.37 Å. Those two atoms are 2.37 Å apart.", "point_group": "C1", "atoms_Å": {"H#1": "0.000 0.000 0.000", "O#2": "-0.387 0.771 0.460", "Hf#3": "-2.335 -0.207 0.345", "O#4": "-0.996 -1.635 -0.360"}, "largest_force_left_eV/Å": 0.008}, "electrons_in_r²SCAN": {"net_spin_μB": 0, "least_gap_within_one_spin_at_the_k_point_eV": 4.39, "energies_of_other_net_spins_above_it_unrelaxed_eV": {"2 μB": 4.4}}, "top_of_the_host's_phonon_bands_in_r²SCAN": "806 cm⁻¹, from the force constants of a perfect cell of 144 sites. Those lack the long-range field of the longest longitudinal optical waves, which may lie higher, or in a gap. Without that field a gap among the optical bands can also close, and a mode in it then isn't listed.", "local_modes": [{"r²SCAN_wavenumber_cm⁻¹": 3511, "degeneracy": 1, "lies": "335% above the host's phonon bands", "motion": "It mainly stretches O#2–H#1.", "shares_of_its_kinetic_energy": {"H#1": 0.94, "O#2": 0.06}, "moves_for_a_longest_of_1": {"H#1": "0.43 -0.77 -0.48", "O#2": "-0.02 0.05 0.03"}, "changes_of_bonds_with_those_moves": {"H#1–O#2": 1.06, "H#1–Hf#3": 0.43}, "isotopes_in_r²SCAN": [{"change": "D in place of H at H#1", "wavenumber_cm⁻¹": 2552, "shift_cm⁻¹": -958.3, "ratio_of_H's_to_D's": 1.375}, {"change": "¹⁸O in place of ¹⁶O at O#2", "wavenumber_cm⁻¹": 3500, "shift_cm⁻¹": -10.9}], "anharmonic_in_r²SCAN": {"fundamental_cm⁻¹": 3319, "change_from_the_harmonic_%": -5.5, "first_overtone_cm⁻¹": 6437, "fundamental_with_D_cm⁻¹": 2452, "ratio_of_H's_to_D's": 1.354, "change_in_O#2–H#1_in_Å_and_energy_in_eV": ["-0.256 2.880", "-0.128 0.489", "0.000 0.000", "0.128 0.261", "0.256 0.789", "0.384 1.356", "0.512 1.866"], "notes": ["Of the terms that are left out, the neighbours' giving way to its mean pull would by itself lower it by roughly 2%."]}, "by_method_cm⁻¹": {"r²SCAN": 3511, "HSE06": 3573, "PBEsol": 3285, "RPBE": 3444}, "methods'_range_as_%_of_their_mean": 8.3}, {"r²SCAN_wavenumber_cm⁻¹": 937, "degeneracy": 1, "lies": "16% above the host's phonon bands", "motion": "H#1 moves across its bond to O#2: a bend, or wag.", "shares_of_its_kinetic_energy": {"H#1": 0.88, "O#2": 0.07}, "moves_for_a_longest_of_1": {"H#1": "0.82 0.54 -0.18", "O#2": "-0.04 -0.05 0.00"}, "changes_of_bonds_with_those_moves": {"H#1–Hf#3": 0.89}, "isotopes_in_r²SCAN": [{"change": "D in place of H at H#1", "no_value": "It then mixes with other modes, or no longer counts as local."}, {"change": "¹⁸O in place of ¹⁶O at O#2", "wavenumber_cm⁻¹": 934, "shift_cm⁻¹": -3.2}], "by_method_cm⁻¹": {"r²SCAN": 937, "HSE06": 969, "PBEsol": 908, "RPBE": 908}, "methods'_range_as_%_of_their_mean": 6.5}], "light_atoms_in_r²SCAN": [{"atom": "H#1", "neighbours_Å": {"O#2": 0.978, "Hf#3": 2.369}, "angle_between_them_°": 67, "nearest_N_O_or_F_that_it_faces": "O#4, at 1.95 Å from it and 2.61 Å from O#2, with an angle of 123° at the H", "principal_axes": [{"axis": "-0.43 0.76 0.48", "force_constant_eV/Å²": 43.1, "own_wavenumber_cm⁻¹": 3412, "quartiles_cm⁻¹": [3510, 3510, 3510]}, {"axis": "0.81 0.56 -0.16", "force_constant_eV/Å²": 3.02, "own_wavenumber_cm⁻¹": 903, "quartiles_cm⁻¹": [940, 940, 940]}, {"axis": "0.39 -0.32 0.86", "force_constant_eV/Å²": 1.96, "own_wavenumber_cm⁻¹": 728, "quartiles_cm⁻¹": [730, 760, 780]}], "harmonic_zero_point_energy_saved_by_D_meV": 89}], "bonds_by_method_Å": {"H#1–O#2": {"r²SCAN": 0.978, "HSE06": 0.975, "PBEsol": 0.997, "RPBE": 0.983}, "H#1···O#4": {"r²SCAN": 1.948, "HSE06": 1.94, "PBEsol": 1.889, "RPBE": 1.961}}, "host_crystal": {"primitive_cell_Å": ["5.1534 0.0000 -0.0098", "0.0000 5.2249 0.0000", "-0.8617 0.0000 5.2606"], "supercell_matrices": {"72 sites": [[-1, 1, 1], [-1, -1, 1], [1, 0, 2]]}}, "run_times": ["r²SCAN relaxation, force constants and local modes, in VASP, in the small cell (73 atoms): 4,056 s on 16 vCPUs (AMD EPYC).", "HSE06 relaxation and displacements, in VASP, in the small cell (73 atoms): 2,075 s on 32 vCPUs (AMD EPYC).", "PBEsol relaxation and displacements, in VASP, in the small cell (73 atoms): 449 s on 16 vCPUs (AMD EPYC).", "RPBE relaxation and displacements, in VASP, in the small cell (73 atoms): 552 s on 16 vCPUs (AMD EPYC).", "r²SCAN single point at another spin, in VASP, in the small cell (73 atoms): 239 s on 16 vCPUs (AMD EPYC)."]}